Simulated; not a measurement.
{"subject": "Segregation of Al to the (20-21)[1-210] symmetric tilt boundary of Ru (hcp)", "series": ["Guests at the (20-21)[1-210] symmetric tilt boundary of Ru (hcp), in which the guest changes", "Al at the grain boundaries of Ru (hcp), in which the boundary changes", "Al at the (20-21)[1-210] symmetric tilt boundary of hcp metals, in which the host changes"], "method": "Plane-wave PAW r²SCAN, at a cutoff of 450 eV, with no spin–orbit coupling, zero-point energy or entropy. The periodic cell has 132 sites and one guest for every 0.72 nm² of the boundary, 8.1 Å from its images. Its size is fixed, and its second boundary, whose atoms are held, is 12.5 Å away. The learned potential PET-MAD proposed forms at the boundary from 23 starts. r²SCAN relaxed 6 of those forms, mostly the likeliest to be lowest. The perfect crystal, in a cell of 96 sites, was searched likewise. The starts had the guest both on sites and in holes, and an atom that it replaces goes to the perfect crystal. A guest beside a vacancy wasn't tried, and a large one may lie lower there. Relaxations ran to 0.015 eV/Å, looser than the program's default, on 5 k-points with a Gaussian smearing of 0.25 eV. Each energy is a single point on 33 k-points, at a smearing of 0.15 eV, with a search for lower electronic states, extrapolated to no smearing. In those the program solves a few k-points and interpolates to the rest, which isn't its default, and the search's trials take a coarser mesh. The other cells' meshes are about as dense. The other methods are such single points on r²SCAN's lowest structures, scaled to their own volume of Ru: PBEsol (360 eV, lengths × 0.9954) and RPBE (360 eV, lengths × 1.0116). Neighbours are an element's atoms up to 1.25 times as far as its nearest. A Bader charge is left out where the program warned that the basins are ill-defined. A segregation energy is a form's energy less that of the guest's lowest form in the perfect crystal, so a negative one means that the boundary binds it. Whether the guest would dissolve or precipitate isn't tested.", "known_errors": "In our tests on 14 cases in metals, twice the area moved the lowest segregation energy by 0.04 eV on average (6% of the mean size, and at most 0.20 eV), and the change in the work of separation by 0.05 eV on average (5% of the mean size, and at most 0.39 eV). Harder searches on other potentials found a form over 0.05 eV lower, in the bulk or at the boundary, in none of 40 random cases, and on the faces in 1 of 40.", "lab_check": "This sort missed its lab check, of segregation energies in metals. Differences between guests' enthalpies in one metal were off by 0.43 eV, or 139% of their measured size. The median of three of our higher-energy boundaries stood for a polycrystal. Ours is the lowest site's energy at 0 K, while a measurement is made hot, and averages over many sites.", "clean_boundary": {"method": "r²SCAN", "crystal": "hcp", "disorientation_deg": 30.73, "energy_J_m2": 1.03, "excess_volume_A": 0.12, "work_of_separation_J_m2": 5.5, "roomiest_hole_radius_A": 2.03, "roomiest_hole_radius_in_the_bulk_A": 1.89, "repeat_in_coincidence_cells": 1, "found_by": "A search of 1,447 trials on interatomic potentials, ranked by the learned PET-MAD, varied the grains' slide, the boundary's number of atoms and its repeat, at the crystal's composition. r²SCAN relaxed the lowest candidates, and this is the lowest of those that ended soundly, or the simplest that ties with it."}, "in_the_perfect_crystal": [{"form": "in place of Ru", "r²SCAN": {"site_without_the_guest": {"neighbours": "12 Ru at a mean 2.67 Å", "Voronoi_volume_A3": 13.5}, "guest_to_neighbours_A": {"Ru": [2.67, 2.67, 2.67, 2.67, 2.67, 2.67, 2.72, 2.72, 2.72, 2.72, 2.72, 2.72]}, "guest_Voronoi_volume_A3": 13.8, "largest_move_of_the_host_A": 0.03, "guest_Bader_charge_e": 2.05}}], "at_the_boundary": [{"form": "in place of Ru, on the plane (the roomiest site)", "such_places_per_nm2": 4.18, "r²SCAN": {"site_without_the_guest": {"neighbours": "12 Ru at a mean 2.73 Å", "Voronoi_volume_A3": 14.7}, "guest_to_neighbours_A": {"Ru": [2.69, 2.69, 2.71, 2.72, 2.72, 2.72, 2.78, 2.78, 2.81, 2.81, 2.81, 2.82]}, "guest_Voronoi_volume_A3": 15.0, "largest_move_of_the_host_A": 0.04, "guest_Bader_charge_e": 1.86}}, {"form": "in place of Ru, 1.3 Å from the plane", "such_places_per_nm2": 8.37, "r²SCAN": {"site_without_the_guest": {"neighbours": "11 Ru at a mean 2.65 Å", "Voronoi_volume_A3": 13.9}, "guest_to_neighbours_A": {"Ru": [2.65, 2.66, 2.67, 2.67, 2.67, 2.67, 2.67, 2.7, 2.7, 2.71, 2.71]}, "guest_Voronoi_volume_A3": 14.3, "largest_move_of_the_host_A": 0.05}}, {"form": "in place of Ru, 2.2 Å from the plane", "such_places_per_nm2": 8.37, "r²SCAN": {"site_without_the_guest": {"neighbours": "12 Ru at a mean 2.67 Å", "Voronoi_volume_A3": 13.5}, "guest_to_neighbours_A": {"Ru": [2.62, 2.63, 2.67, 2.67, 2.67, 2.68, 2.68, 2.71, 2.71, 2.75, 2.75, 2.79]}, "guest_Voronoi_volume_A3": 13.8, "largest_move_of_the_host_A": 0.05, "guest_Bader_charge_e": 2.03}}, {"form": "in place of Ru, 1.2 Å from the plane", "such_places_per_nm2": 8.37, "r²SCAN": {"site_without_the_guest": {"neighbours": "10 Ru at a mean 2.62 Å", "Voronoi_volume_A3": 13.9}, "guest_to_neighbours_A": {"Ru": [2.45, 2.56, 2.56, 2.59, 2.59, 2.64, 2.64, 2.74, 2.74, 2.74]}, "guest_Voronoi_volume_A3": 14.0, "largest_move_of_the_host_A": 0.04, "guest_Bader_charge_e": 1.98}}, {"form": "in place of Ru, 3.4 Å from the plane (the tightest site)", "such_places_per_nm2": 8.37, "r²SCAN": {"site_without_the_guest": {"neighbours": "12 Ru at a mean 2.66 Å", "Voronoi_volume_A3": 13.3}, "guest_to_neighbours_A": {"Ru": [2.62, 2.62, 2.64, 2.65, 2.66, 2.67, 2.67, 2.69, 2.69, 2.74, 2.74, 2.74]}, "guest_Voronoi_volume_A3": 13.5, "largest_move_of_the_host_A": 0.05, "guest_Bader_charge_e": 2.07}}, {"form": "in place of Ru, 2.4 Å from the plane", "such_places_per_nm2": 8.37, "r²SCAN": {"site_without_the_guest": {"neighbours": "12 Ru at a mean 2.69 Å", "Voronoi_volume_A3": 13.7}, "guest_to_neighbours_A": {"Ru": [2.62, 2.62, 2.62, 2.62, 2.7, 2.73, 2.73, 2.74, 2.78, 2.78, 2.8, 2.8]}, "guest_Voronoi_volume_A3": 14.1, "largest_move_of_the_host_A": 0.05, "guest_Bader_charge_e": 1.99}}], "cohesion": {"method": "The cell is parted at the weakest cut that was found for the clean boundary (others may be as weak) by 13 Å of vacuum, with a dipole correction, and relaxed. The change in the work of separation is the guest's energy on the faces less that in its lowest form at the boundary (Rice and Wang's measure), so a positive one strengthens it and a negative one embrittles it. This is ideal brittle parting, with no plasticity, and it matters only as far as the guest gathers there. r²SCAN relaxed 3 of the potential's forms on the faces.", "lab_check": "This sort passed its lab check, of the sign of a guest's effect on cohesion in metals. Most of those measurements are loose, and the size of the change is unchecked.", "doubts": ["Some of these results are doubtful; see the notes after them."], "with_the_guest_in_its_lowest_form_on_or_just_under_either_face": {"form": "in place of Ru, in the outermost plane of a face", "r²SCAN": {"site_without_the_guest": {"neighbours": "8 Ru at a mean 2.63 Å"}, "guest_to_neighbours_A": {"Ru": [2.61, 2.61, 2.63, 2.64, 2.71, 2.71, 2.75, 2.76]}, "largest_move_of_the_host_A": 0.07, "guest_Bader_charge_e": 1.54, "change_in_work_function_eV": -0.07, "segregation_energy_eV": -1.21}, "change_in_work_of_separation_eV_per_guest": {"r²SCAN": -0.6, "PBEsol": -0.67, "RPBE": -0.48}, "at_this_coverage": {"r²SCAN": {"J_m2": -0.13, "percent_of_the_clean_work": -2.4}}, "agreement": "The methods agree on the sign. In r²SCAN, PBEsol and RPBE it lowers the work of separation of the boundary. They span 0.19 eV, or 28% of the largest."}, "with_the_guest_left_where_that_cut_finds_it": {"form": "in place of Ru, in the outermost plane of a face", "r²SCAN": {"site_without_the_guest": {"neighbours": "8 Ru at a mean 2.63 Å"}, "guest_to_neighbours_A": {"Ru": [2.65, 2.66, 2.66, 2.69, 2.72, 2.72, 2.73, 2.74]}, "largest_move_of_the_host_A": 0.05, "guest_Bader_charge_e": 1.47, "change_in_work_function_eV": -0.05, "segregation_energy_eV": -1.16}, "change_in_work_of_separation_eV_per_guest": {"r²SCAN": -0.55, "PBEsol": -0.62, "RPBE": -0.44}, "at_this_coverage": {"r²SCAN": {"J_m2": -0.12, "percent_of_the_clean_work": -2.2}}, "agreement": "The methods agree on the sign. In r²SCAN, PBEsol and RPBE it lowers the work of this parting, which isn't the easiest. They span 0.18 eV, or 29% of the largest."}, "notes_on_the_results": {"doubts": ["In r²SCAN, on the faces, the cell without the guest is magnetic, which may be an artefact."]}}, "structure": {"about": "The lowest form at the boundary, relaxed in r²SCAN, in Å, from the guest outwards. The boundary is normal to z.", "cell": [[8.112, 0.0, 0.0], [-4.056, 8.84, 0.0], [0.0, 0.0, 25.071]], "atoms": "Al 0.00 0.00 0.00; Ru -1.38 2.31 0.00; Ru 1.38 2.31 0.00; Ru 0.00 -2.46 -1.14; Ru 0.00 -2.46 1.14; Ru 2.72 0.02 0.00; Ru -2.72 0.02 0.00; Ru 0.00 1.68 -2.22; Ru 0.00 1.68 2.22; Ru 1.36 -0.59 -2.39; Ru -1.36 -0.59 2.39; Ru -1.36 -0.59 -2.39; Ru 1.37 -0.59 2.39; Ru -2.70 -2.45 -1.18; Ru -2.70 -2.45 1.18; Ru 2.71 -2.45 1.18; Ru 2.71 -2.45 -1.18; Ru -2.70 1.66 -2.20; Ru -2.70 1.66 2.20; Ru 2.70 1.66 -2.20; Ru 2.70 1.66 2.20; Ru 0.00 4.15 -1.33; Ru 0.00 4.15 1.33; Ru -4.05 2.29 0.00; Ru 4.06 -0.58 -2.36; Ru 4.06 -0.58 2.36; Ru -1.35 -3.06 -3.39; Ru -1.35 -3.06 3.40; Ru 1.35 -3.06 -3.40; Ru 1.35 -3.06 3.40; Ru -1.35 1.06 -4.48; Ru 1.35 1.06 -4.48; Ru -1.35 1.06 4.49; Ru 0.00 -1.20 -4.65; Ru 1.35 1.06 4.49; Ru 0.00 -1.19 4.65; Ru -2.70 4.15 1.33; Ru -2.70 4.15 -1.33; Ru 1.35 3.52 -3.53; Ru -1.35 3.52 -3.53; Ru -1.35 3.52 3.53; Ru 1.35 3.52 3.53; Ru -2.70 -1.19 -4.65; Ru -2.69 -1.19 4.65; Ru 2.70 -1.19 -4.65; Ru 2.70 -1.19 4.65; Ru 4.06 -3.05 -3.38; Ru 4.06 -3.05 3.39; Ru -4.05 1.06 -4.48; Ru -4.05 1.06 4.49; Ru -4.05 3.51 3.52; Ru -4.06 3.51 -3.52; Ru 0.00 2.90 -5.81; Ru 0.00 2.90 5.81; Ru 0.00 -3.68 -5.62; Ru 0.00 -3.68 5.62; Ru 0.00 0.44 -6.73; Ru 0.00 0.44 6.73; Ru -5.41 4.15 1.33; Ru -5.41 4.15 -1.33; Ru 2.70 2.90 -5.81; Ru -2.70 2.90 -5.81; Ru -2.70 2.90 5.81; Ru 2.71 2.90 5.81; Ru 2.71 -3.68 -5.62; Ru 2.71 -3.68 5.62; Ru -2.70 0.44 -6.73; Ru -2.70 0.44 6.73; Ru 2.71 0.44 -6.73; Ru 2.71 0.44 6.73; Ru -1.35 -1.82 -6.92; Ru 1.35 -1.82 -6.92; Ru -1.35 -1.82 6.92; Ru 1.35 -1.82 6.92; Ru 4.06 -1.82 -6.92; Ru 4.06 -1.82 6.92; Ru -1.35 2.28 -8.05; Ru 1.35 2.28 -8.05; Ru -1.35 2.28 8.05; Ru 1.35 2.28 8.05; Ru 5.41 -3.68 -5.62; Ru 5.41 -3.68 5.62; Ru -1.35 -4.31 -7.88; Ru -1.35 -4.31 7.88; Ru 1.36 -4.31 -7.88; Ru 1.36 -4.31 7.88; Ru -1.35 -0.17 -9.02; Ru 1.35 -0.17 -9.02; Ru -1.35 -0.17 9.02; Ru 1.35 -0.17 9.02; Ru -4.06 2.28 -8.05; Ru -4.05 2.28 8.05; Ru 0.00 -2.45 -9.15; Ru 0.00 -2.45 9.15; Ru -2.70 -2.45 9.15; Ru -2.70 -2.45 -9.15; Ru 2.70 -2.45 -9.15; Ru 2.71 -2.45 9.15; Ru 4.06 -4.30 -7.88; Ru 4.06 -4.30 7.88; Ru 4.06 -0.18 -9.01; Ru 4.06 -0.17 9.02; Ru 0.00 1.68 -10.33; Ru 0.00 1.68 10.33; Ru 2.70 1.68 -10.33; Ru -2.70 1.68 -10.33; Ru -2.70 1.68 10.33; Ru 2.71 1.68 10.33; Ru -1.35 3.92 -10.17; Ru -1.35 3.92 10.17; Ru 1.36 3.92 -10.17; Ru 1.35 3.92 10.17; Ru 0.00 -0.82 -11.20; Ru 0.00 -0.82 11.21; Ru -2.70 -0.82 -11.20; Ru -2.70 -0.82 11.21; Ru 2.71 -0.82 -11.20; Ru 2.71 -0.82 11.21; Ru -4.05 3.92 -10.17; Ru -4.05 3.92 10.17; Ru -1.35 -3.05 -11.36; Ru -1.35 -3.05 11.36; Ru 1.36 -3.05 -11.36; Ru 1.36 -3.05 11.36; Ru 4.06 -3.05 -11.36; Ru 4.06 -3.05 11.36; Ru -1.35 1.05 -12.53; Ru 1.36 1.05 -12.53; Ru 0.00 3.32 -12.53; Ru -4.05 1.05 -12.53; Ru -2.70 3.32 -12.53; Ru -5.40 3.32 -12.53"}, "run_times": ["relaxations with the learned potential PET-MAD, which propose the guest's sites, 3 runs (96 to 132 atoms): 113 to 197 s each on 16 vCPUs (AMD EPYC, Intel Xeon).", "r²SCAN relaxation, 11 runs (96 to 132 atoms): 79 to 1,076 s each on 8 vCPUs (AMD EPYC, Intel Xeon).", "r²SCAN single point, with a search for lower electronic states, in the DFT code, 2 runs (96 atoms): 659 to 691 s each on 8 vCPUs (AMD EPYC).", "PBEsol stresses of the perfect crystal, for its lattice, in the DFT code (2 atoms): 13 s on 16 vCPUs (AMD EPYC).", "PBEsol single point, with a search for lower electronic states, in the DFT code, 2 runs (96 atoms): 295 to 441 s each on 8 vCPUs (AMD EPYC).", "RPBE stresses of the perfect crystal, for its lattice, in the DFT code (2 atoms): 13 s on 16 vCPUs (AMD EPYC).", "RPBE single point, with a search for lower electronic states, in the DFT code, 2 runs (96 atoms): 255 to 530 s each on 8 vCPUs (AMD EPYC).", "r²SCAN single point, with a search for lower electronic states, in the DFT code, 7 runs (132 atoms): 978 to 2,541 s each on 16 vCPUs (AMD EPYC, Intel Xeon).", "PBEsol single point, with a search for lower electronic states, in the DFT code, 3 runs (132 atoms): 21 to 34 s each on one H100.", "PBEsol single point, with a search for lower electronic states, in the DFT code, 2 runs (132 atoms): 21 to 32 s each on one H200.", "RPBE single point, with a search for lower electronic states, in the DFT code, 3 runs (132 atoms): 21 to 35 s each on one H100.", "RPBE single point, with a search for lower electronic states, in the DFT code, 2 runs (132 atoms): 25 to 38 s each on one H200.", "r²SCAN relaxation (132 atoms): 428 s on 16 vCPUs (AMD EPYC).", "r²SCAN relaxation, 4 runs (132 atoms): 17 to 19 s each on one H100.", "r²SCAN single point, with a search for lower electronic states, in the DFT code, in which at least one calculation stopped for want of memory (132 atoms): 4,248 s on 16 vCPUs (AMD EPYC).", "r²SCAN single point, with a search for lower electronic states, in the DFT code (132 atoms): 178 s on one H200.", "r²SCAN single point, with a search for lower electronic states, in the DFT code, 2 runs (132 atoms): 143 to 241 s each on one H100."]}